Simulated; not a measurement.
{"series": "Pairs of C on a site of B with a defect on a site of B in zinc-blende BN, at the charge +2", "what_changes": "the partner", "about": "These values are gathered from the members' own records, and the series may have further members that aren't given here. A pair of members is compared in the methods that have both. The methods disagree on it if two put it in opposite orders, each by more than any stated margin, and it's otherwise too close to tell if one is within that margin. Signs are counted likewise. A percentage is null where the mean size is within the margin. Agreement between methods doesn't show that they're right.", "quantities": [{"quantity": "the relaxation volume with the Fermi level tied to the conduction band's edge, in Å³", "methods_and_checks": ["Plane-wave PAW DFT, from supercells' stresses, with each method on its own lattice. Against measurements, and as a share of their mean size, HSE06 missed the volumes of 12 dopants in Si, Ge, GaAs and diamond by 20% on average, the pressure shifts of 16 levels in Si, Ge, GaAs and InP by 19%, and the traceless dipoles of 6 defects in Si and diamond by 26%, with every clear sign right. Most of those levels' shifts are largely the band's own. No other host was checked, and so no oxide or nitride."], "members": [{"member": "C on a site of B", "note": "In the search this pair lay above its separated parts at every Fermi level, so it isn't bound, and would last only while they can't move.", "HSE06": -1.0, "DD-r²SCAN": -0.9, "r²SCAN": -0.7}, {"member": "Si on a site of B", "note": "In the search this pair lay above its separated parts at every Fermi level, so it isn't bound, and would last only while they can't move.", "HSE06": 7.0, "DD-r²SCAN": 7.1, "r²SCAN": 7.3}], "agreement": {"margin": 0.7, "all methods": {"on_each_member's_sign": {"agree": 1, "disagree": 0, "too_close_to_tell": 1}, "on_each_pair's_order": {"agree": 1, "disagree": 0}}, "DD-r²SCAN against HSE06": {"on_each_member's_sign": {"agree": 2, "disagree": 0}, "on_each_pair's_order": {"agree": 1, "disagree": 0}, "mean_difference": 0.1, "mean_absolute_difference_as_percent_of_the_mean_size": 2.5, "mean_absolute_difference_in_changes_between_members_as_percent_of_their_mean_size": 0.0}, "r²SCAN against HSE06": {"on_each_member's_sign": {"agree": 1, "disagree": 0, "too_close_to_tell": 1}, "on_each_pair's_order": {"agree": 1, "disagree": 0}, "mean_difference": 0.3, "mean_absolute_difference_as_percent_of_the_mean_size": 7.5, "mean_absolute_difference_in_changes_between_members_as_percent_of_their_mean_size": 0.0}}}]}